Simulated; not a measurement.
{"series": "Thermal ALD from MoOCl4 and SiH3Cl", "what_changes": "the film or its face", "about": "These values are gathered from the members' own records, and the series may have further members that aren't given here. A pair of members is compared in the methods that have both. The methods disagree on it if two put it in opposite orders, each by more than any stated margin, and it's otherwise too close to tell if one is within that margin. Signs are counted likewise. A percentage is null where the mean size is within the margin. Agreement between methods doesn't show that they're right.", "quantities": [{"quantity": "the lowest temperature at which the film grows, limited or not, in K", "methods_and_checks": ["Our own mean-field simulations of thermal ALD on one face of the film, every 25 °C from 50 to 650 °C, with rate constants from plane-wave DFT: rev-vdW-DF2's structures and vibrations, and each functional's single points. Doses are 10 Pa of the precursor for 2 s and 100 Pa of each co-reactant for 10 s. optB88-vdW is close kin to rev-vdW-DF2, and RPBE has no dispersion, which can give a molecule a false barrier to landing. The model has only the film's own surface and buries free carbon only where a quantity says so, so it can miss the decomposition that ends a real window. It assumes that by-products never return, so that an uphill cycle can run, that a dose of Si or B limits itself, and that just one layer of a compound film can react in a cycle, and mixes freely. It also assumes that H and a co-reactant's own species don't crowd the precursor's, though in DFT's layers they do. Many windows rest on that, so a note gives rev-vdW-DF2's value with shared crowding where it differs. Each cycle has its own list of steps, whose choice can change a carbon-bearing precursor's growth hundreds of times, and decide whether there is any. A full layer can jam, since a step's products need their whole size in it, which can give a false lack of growth. Growth can be very sensitive to those sizes: making one residue 7% smaller cut one cycle's a hundredfold, and giving fragments that differ only in H their own sizes, in place of one, moved some onsets by over 200 K, in several functionals alike. Growth counts as the film's where it's near its composition, the precursor doesn't go on depositing with its residues, and no one foreign solid stays favoured, with over one atom a nm² of its foreign elements on the face, through all the doses (in unlimited growth, the precursor's) of the last cycle, or of most of the last ones where they swing. One usually is after some dose, so a real film may be impure. Growth doesn't count as self-limited where a longer dose of the precursor, or of a co-reactant with Al or Zn, was found to raise the deposit steeply, to several layers. All four functionals put every checked deposition from a halide, a carbonyl or RuO4 too far uphill, by about half of its enthalpy's mean size, so a lack of growth, or etching, may be false even where they agree. This model missed our pass mark against published processes (70% of each outcome right, and temperatures within 50 K, better than guessing their median and 75% in order). So did an earlier version, whose cases guided its changes. It ran at its own doses, on flat faces, and is fitted to no case, but wasn't built blind to any. Growth counted, self-limited or not, at any temperature that the paper tried, unless one foreign solid stayed favoured. The figures are rev-vdW-DF2's. Its new cases are too few for a pass. Of 6 processes that grew the metal, it grew it in 3, but all of those are just old cases with one more dose. In 6 that grew an oxide or a nitride, it grew no metal, but nothing else either. For 7 precursors, its temperatures of decomposition were a mean 219 K from the published ones (42% of the absolute temperature; +162 K with its sign), or 120 K (23%; +40 K) if their carbon can become graphite, against 85 K for guessing their median. Many of the published ones are only upper bounds, and one is disputed. On the old cases, which are no test of the changes, it grew the metal in 19 of the 24 that did (RPBE in 4, and rev-vdW-DF2 in 2 if every adsorbate crowds every other), and wrongly in 3 of the 11 that didn't. It was off by 78 K (16%; +58 K) in 18 lowest reported temperatures of growth, against 47 K for guessing, and by 267 K (50%; +255 K) in 8 of decomposition, or 126 K (24%; +37 K) with graphite, against 86 K. Temperatures outside 50 to 650 °C count as those ends, and without graphite 9 of the 15 precursors didn't decompose below 650 °C. Most of the processes that grew the metal burn the ligands of Ru, Rh or Ir, and none confirms the model's growth from a chloride, or of a silicide or an aluminide. The model also missed our pass mark on published processes for Co, Cu, Ni, Pt, W and four nitrides, with no silicide or aluminide among them. They were listed beforehand, but the model was then changed after runs on closely related cycles, and a few weren't calculated. In rev-vdW-DF2 it grew the metal in 13 of 15 that did (7 if every adsorbate crowds every other, and 4 in RPBE), though two of those were only a Cu precursor's own decomposition. The count stayed at 13 until more of nitrogen's steps were added, which made it 14, but that came after these results had been seen, so the gain is no test. It grew the metal in just 2 of 12 more that had been set aside as poorer tests. It grew a conducting nitride in 2 of 10 that did, and only from 450 °C. Of 28 that gave an oxide, another nitride or nothing, it wrongly grew the conductor in 11 (4 with that crowding), and nothing in 14. With O₂ or O₃ as the only co-reactant, all 12 processes of Co, Cu, Ni and W really gave oxides, but it gave the metal in 7. It was off by a mean 122 K (23% of the absolute temperature; +89 K with its sign) in 11 lowest reported temperatures of growth, most of all on the nitrides, against 79 K for guessing their median. In 11 temperatures of decomposition, many only bounds and none on Cu or Ni, it was off by 264 K (51%; +264 K), or 135 K (26%; +84 K) with graphite, against 66 K. Those figures count as 650 °C the 2 that didn't grow below that, and the 7 that didn't decompose (1 with graphite)."], "members": [{"member": "Mo₃Si(110)", "note": "None up to 923 K in rev-vdW-DF2, r²SCAN+rVV10, optB88-vdW and RPBE. MoOCl3 or SiO leaves as fast as its vapour pressure in the model allows at 550 to 650 °C in rev-vdW-DF2; 50 and 550 to 650 °C in optB88-vdW; 425 to 500 °C in RPBE. That rate is an upper bound, and the pressure can be several powers of ten off, so any etching, onset or end of growth there is unsure. At 150 to 200 °C in RPBE the cycles don't settle, but swing, and their mean is given. Such swings need the model's uniform layer, and may not be real. Up to 400 °C the film is etched as MoOCl3 in only some functionals (125 to 400 °C in RPBE), so that may be their error. In rev-vdW-DF2 at 50 to 125 and 200 to 400 °C a dose converts or removes nearly all of the main solid in the one layer within reach, so with a deeper reach it might go on. Near or below the simulated amounts of O*, DFT's layers rebuild the face or react, so their saturation is unsure, and a real face may go on reacting."}, {"member": "Mo₅Si₃(110)", "note": "None up to 923 K in rev-vdW-DF2, r²SCAN+rVV10, optB88-vdW and RPBE. SiO leaves as fast as its vapour pressure in the model allows at 550 to 650 °C in rev-vdW-DF2; 550 to 650 °C in optB88-vdW; 425 to 475 °C in RPBE. That rate is an upper bound, and the pressure can be several powers of ten off, so any etching, onset or end of growth there is unsure. At 325 °C in RPBE the cycles don't settle, but swing, and their mean is given. Such swings need the model's uniform layer, and may not be real. Up to 400 °C the film is etched as MoOCl3 in only some functionals (225 to 400 °C in RPBE), so that may be their error. Near or below the simulated amounts of O*, DFT's layers rebuild the face or react, so their saturation is unsure, and a real face may go on reacting."}, {"member": "hexagonal MoSi₂(10-11)", "note": "None up to 923 K in RPBE. With shared crowding, none. At 400 °C rev-vdW-DF2 favours solid SiO2 after SiH3Cl, by 0.73 eV an atom. The model keeps such atoms on top, for another dose to remove, so a real film may be less pure, or that solid. SiO leaves as fast as its vapour pressure in the model allows at 550 to 650 °C in rev-vdW-DF2; 550 to 650 °C in optB88-vdW. That rate is an upper bound, and the pressure can be several powers of ten off, so any etching, onset or end of growth there is unsure. Whether the film grows up to 400 °C in rev-vdW-DF2 is reversed if a metal atom can join or leave the film with one halogen, as at a kink. In rev-vdW-DF2 at 125 to 400 °C a dose converts or removes nearly all of the main solid in the one layer within reach, so with a deeper reach it might go on. Near or below the simulated amounts of Cl* and O*, DFT's layers rebuild the face or react, so their saturation is unsure, and a real face may go on reacting.", "rev-vdW-DF2": 673.0, "r²SCAN+rVV10": 823.0, "optB88-vdW": 648.0}, {"member": "tetragonal MoSi₂(110)", "note": "None up to 923 K in RPBE. With shared crowding, 898 K. At 500 °C rev-vdW-DF2 favours solid MoO2 after MoOCl4, by 0.56 eV an atom; and SiO2 after SiH3Cl, by 1.36 eV an atom. The model keeps such atoms on top, for another dose to remove, so a real film may be less pure, or that solid. MoOCl3 or SiO leaves as fast as its vapour pressure in the model allows at 550 to 650 °C in rev-vdW-DF2; 50 and 550 to 650 °C in optB88-vdW; 425 to 525 °C in RPBE. That rate is an upper bound, and the pressure can be several powers of ten off, so any etching, onset or end of growth there is unsure. Up to 400 °C the film is etched as MoOCl3 in only some functionals (300 to 400 °C in RPBE), so that may be their error.", "rev-vdW-DF2": 773.0, "r²SCAN+rVV10": 923.0, "optB88-vdW": 823.0}, {"member": "tetragonal MoSi₂(112)", "note": "None up to 923 K in rev-vdW-DF2, r²SCAN+rVV10, optB88-vdW and RPBE. The cycles already deposit from 848 K in rev-vdW-DF2 (solid SiO2) and 873 K in optB88-vdW (solid SiO2), and only the favouring of that solid keeps this from counting. How much of it would form wasn't calculated. SiO leaves as fast as its vapour pressure in the model allows at 550 to 650 °C in rev-vdW-DF2; 550 to 650 °C in optB88-vdW; 425 to 475 °C in RPBE. That rate is an upper bound, and the pressure can be several powers of ten off, so any etching, onset or end of growth there is unsure. Up to 400 °C the film is etched as MoOCl3 in only some functionals (175 to 400 °C in RPBE), so that may be their error. Near or below the simulated amounts of Cl*, O* and Si*, DFT's layers rebuild the face or react, so their saturation is unsure, and a real face may go on reacting."}], "agreement": {"margin": 25.0, "all methods": {"on_each_member's_sign": {"agree": 2, "disagree": 0}, "on_each_pair's_order": {"agree": 1, "disagree": 0}}, "r²SCAN+rVV10 against rev-vdW-DF2": {"on_each_member's_sign": {"agree": 2, "disagree": 0}, "on_each_pair's_order": {"agree": 1, "disagree": 0}, "mean_difference": 150.0, "mean_absolute_difference_as_percent_of_the_mean_size": 20.7, "mean_absolute_difference_in_changes_between_members_as_percent_of_their_mean_size": 0.0}, "optB88-vdW against rev-vdW-DF2": {"on_each_member's_sign": {"agree": 2, "disagree": 0}, "on_each_pair's_order": {"agree": 1, "disagree": 0}, "mean_difference": 12.5, "mean_absolute_difference_as_percent_of_the_mean_size": 5.2, "mean_absolute_difference_in_changes_between_members_as_percent_of_their_mean_size": 75.0}}}, {"quantity": "the width of the film's window of self-limited growth up to 400 °C, in K (25 for each temperature in it)", "methods_and_checks": ["Our own mean-field simulations of thermal ALD on one face of the film, every 25 °C from 50 to 650 °C, with rate constants from plane-wave DFT: rev-vdW-DF2's structures and vibrations, and each functional's single points. Doses are 10 Pa of the precursor for 2 s and 100 Pa of each co-reactant for 10 s. optB88-vdW is close kin to rev-vdW-DF2, and RPBE has no dispersion, which can give a molecule a false barrier to landing. The model has only the film's own surface and buries free carbon only where a quantity says so, so it can miss the decomposition that ends a real window. It assumes that by-products never return, so that an uphill cycle can run, that a dose of Si or B limits itself, and that just one layer of a compound film can react in a cycle, and mixes freely. It also assumes that H and a co-reactant's own species don't crowd the precursor's, though in DFT's layers they do. Many windows rest on that, so a note gives rev-vdW-DF2's value with shared crowding where it differs. Each cycle has its own list of steps, whose choice can change a carbon-bearing precursor's growth hundreds of times, and decide whether there is any. A full layer can jam, since a step's products need their whole size in it, which can give a false lack of growth. Growth can be very sensitive to those sizes: making one residue 7% smaller cut one cycle's a hundredfold, and giving fragments that differ only in H their own sizes, in place of one, moved some onsets by over 200 K, in several functionals alike. Growth counts as the film's where it's near its composition, the precursor doesn't go on depositing with its residues, and no one foreign solid stays favoured, with over one atom a nm² of its foreign elements on the face, through all the doses (in unlimited growth, the precursor's) of the last cycle, or of most of the last ones where they swing. One usually is after some dose, so a real film may be impure. Growth doesn't count as self-limited where a longer dose of the precursor, or of a co-reactant with Al or Zn, was found to raise the deposit steeply, to several layers. All four functionals put every checked deposition from a halide, a carbonyl or RuO4 too far uphill, by about half of its enthalpy's mean size, so a lack of growth, or etching, may be false even where they agree. This model missed our pass mark against published processes (70% of each outcome right, and temperatures within 50 K, better than guessing their median and 75% in order). So did an earlier version, whose cases guided its changes. It ran at its own doses, on flat faces, and is fitted to no case, but wasn't built blind to any. Growth counted, self-limited or not, at any temperature that the paper tried, unless one foreign solid stayed favoured. The figures are rev-vdW-DF2's. Its new cases are too few for a pass. Of 6 processes that grew the metal, it grew it in 3, but all of those are just old cases with one more dose. In 6 that grew an oxide or a nitride, it grew no metal, but nothing else either. For 7 precursors, its temperatures of decomposition were a mean 219 K from the published ones (42% of the absolute temperature; +162 K with its sign), or 120 K (23%; +40 K) if their carbon can become graphite, against 85 K for guessing their median. Many of the published ones are only upper bounds, and one is disputed. On the old cases, which are no test of the changes, it grew the metal in 19 of the 24 that did (RPBE in 4, and rev-vdW-DF2 in 2 if every adsorbate crowds every other), and wrongly in 3 of the 11 that didn't. It was off by 78 K (16%; +58 K) in 18 lowest reported temperatures of growth, against 47 K for guessing, and by 267 K (50%; +255 K) in 8 of decomposition, or 126 K (24%; +37 K) with graphite, against 86 K. Temperatures outside 50 to 650 °C count as those ends, and without graphite 9 of the 15 precursors didn't decompose below 650 °C. Most of the processes that grew the metal burn the ligands of Ru, Rh or Ir, and none confirms the model's growth from a chloride, or of a silicide or an aluminide. The model also missed our pass mark on published processes for Co, Cu, Ni, Pt, W and four nitrides, with no silicide or aluminide among them. They were listed beforehand, but the model was then changed after runs on closely related cycles, and a few weren't calculated. In rev-vdW-DF2 it grew the metal in 13 of 15 that did (7 if every adsorbate crowds every other, and 4 in RPBE), though two of those were only a Cu precursor's own decomposition. The count stayed at 13 until more of nitrogen's steps were added, which made it 14, but that came after these results had been seen, so the gain is no test. It grew the metal in just 2 of 12 more that had been set aside as poorer tests. It grew a conducting nitride in 2 of 10 that did, and only from 450 °C. Of 28 that gave an oxide, another nitride or nothing, it wrongly grew the conductor in 11 (4 with that crowding), and nothing in 14. With O₂ or O₃ as the only co-reactant, all 12 processes of Co, Cu, Ni and W really gave oxides, but it gave the metal in 7. It was off by a mean 122 K (23% of the absolute temperature; +89 K with its sign) in 11 lowest reported temperatures of growth, most of all on the nitrides, against 79 K for guessing their median. In 11 temperatures of decomposition, many only bounds and none on Cu or Ni, it was off by 264 K (51%; +264 K), or 135 K (26%; +84 K) with graphite, against 66 K. Those figures count as 650 °C the 2 that didn't grow below that, and the 7 that didn't decompose (1 with graphite)."], "members": [{"member": "Mo₃Si(110)", "note": "MoOCl3 or SiO leaves as fast as its vapour pressure in the model allows at 550 to 650 °C in rev-vdW-DF2; 50 and 550 to 650 °C in optB88-vdW; 425 to 500 °C in RPBE. That rate is an upper bound, and the pressure can be several powers of ten off, so any etching, onset or end of growth there is unsure. At 150 to 200 °C in RPBE the cycles don't settle, but swing, and their mean is given. Such swings need the model's uniform layer, and may not be real. Up to 400 °C the film is etched as MoOCl3 in only some functionals (125 to 400 °C in RPBE), so that may be their error. In rev-vdW-DF2 at 50 to 125 and 200 to 400 °C a dose converts or removes nearly all of the main solid in the one layer within reach, so with a deeper reach it might go on. Near or below the simulated amounts of O*, DFT's layers rebuild the face or react, so their saturation is unsure, and a real face may go on reacting.", "rev-vdW-DF2": 0.0, "r²SCAN+rVV10": 0.0, "optB88-vdW": 0.0, "RPBE": 0.0}, {"member": "Mo₅Si₃(110)", "note": "SiO leaves as fast as its vapour pressure in the model allows at 550 to 650 °C in rev-vdW-DF2; 550 to 650 °C in optB88-vdW; 425 to 475 °C in RPBE. That rate is an upper bound, and the pressure can be several powers of ten off, so any etching, onset or end of growth there is unsure. At 325 °C in RPBE the cycles don't settle, but swing, and their mean is given. Such swings need the model's uniform layer, and may not be real. Up to 400 °C the film is etched as MoOCl3 in only some functionals (225 to 400 °C in RPBE), so that may be their error. Near or below the simulated amounts of O*, DFT's layers rebuild the face or react, so their saturation is unsure, and a real face may go on reacting.", "rev-vdW-DF2": 0.0, "r²SCAN+rVV10": 0.0, "optB88-vdW": 0.0, "RPBE": 0.0}, {"member": "hexagonal MoSi₂(10-11)", "note": "With shared crowding, 0 K. At 400 °C rev-vdW-DF2 favours solid SiO2 after SiH3Cl, by 0.73 eV an atom. The model keeps such atoms on top, for another dose to remove, so a real film may be less pure, or that solid. SiO leaves as fast as its vapour pressure in the model allows at 550 to 650 °C in rev-vdW-DF2; 550 to 650 °C in optB88-vdW. That rate is an upper bound, and the pressure can be several powers of ten off, so any etching, onset or end of growth there is unsure. Whether the film grows up to 400 °C in rev-vdW-DF2 is reversed if a metal atom can join or leave the film with one halogen, as at a kink. In rev-vdW-DF2 at 125 to 400 °C a dose converts or removes nearly all of the main solid in the one layer within reach, so with a deeper reach it might go on. Near or below the simulated amounts of Cl* and O*, DFT's layers rebuild the face or react, so their saturation is unsure, and a real face may go on reacting.", "rev-vdW-DF2": 25.0, "r²SCAN+rVV10": 0.0, "optB88-vdW": 50.0, "RPBE": 0.0}, {"member": "tetragonal MoSi₂(110)", "note": "MoOCl3 or SiO leaves as fast as its vapour pressure in the model allows at 550 to 650 °C in rev-vdW-DF2; 50 and 550 to 650 °C in optB88-vdW; 425 to 525 °C in RPBE. That rate is an upper bound, and the pressure can be several powers of ten off, so any etching, onset or end of growth there is unsure. Up to 400 °C the film is etched as MoOCl3 in only some functionals (300 to 400 °C in RPBE), so that may be their error.", "rev-vdW-DF2": 0.0, "r²SCAN+rVV10": 0.0, "optB88-vdW": 0.0, "RPBE": 0.0}, {"member": "tetragonal MoSi₂(112)", "note": "SiO leaves as fast as its vapour pressure in the model allows at 550 to 650 °C in rev-vdW-DF2; 550 to 650 °C in optB88-vdW; 425 to 475 °C in RPBE. That rate is an upper bound, and the pressure can be several powers of ten off, so any etching, onset or end of growth there is unsure. Up to 400 °C the film is etched as MoOCl3 in only some functionals (175 to 400 °C in RPBE), so that may be their error. Near or below the simulated amounts of Cl*, O* and Si*, DFT's layers rebuild the face or react, so their saturation is unsure, and a real face may go on reacting.", "rev-vdW-DF2": 0.0, "r²SCAN+rVV10": 0.0, "optB88-vdW": 0.0, "RPBE": 0.0}], "agreement": {"margin": 25.0, "all methods but RPBE": {"on_each_member's_sign": {"agree": 0, "disagree": 0, "too_close_to_tell": 5}, "on_each_pair's_order": {"agree": 0, "disagree": 0, "too_close_to_tell": 10}}, "all methods": {"on_each_member's_sign": {"agree": 0, "disagree": 0, "too_close_to_tell": 5}, "on_each_pair's_order": {"agree": 0, "disagree": 0, "too_close_to_tell": 10}}, "r²SCAN+rVV10 against rev-vdW-DF2": {"on_each_member's_sign": {"agree": 0, "disagree": 0, "too_close_to_tell": 5}, "on_each_pair's_order": {"agree": 0, "disagree": 0, "too_close_to_tell": 10}, "mean_difference": -5.0, "mean_absolute_difference_as_percent_of_the_mean_size": null, "mean_absolute_difference_in_changes_between_members_as_percent_of_their_mean_size": null}, "optB88-vdW against rev-vdW-DF2": {"on_each_member's_sign": {"agree": 0, "disagree": 0, "too_close_to_tell": 5}, "on_each_pair's_order": {"agree": 0, "disagree": 0, "too_close_to_tell": 10}, "mean_difference": 5.0, "mean_absolute_difference_as_percent_of_the_mean_size": null, "mean_absolute_difference_in_changes_between_members_as_percent_of_their_mean_size": null}, "RPBE against rev-vdW-DF2": {"on_each_member's_sign": {"agree": 0, "disagree": 0, "too_close_to_tell": 5}, "on_each_pair's_order": {"agree": 0, "disagree": 0, "too_close_to_tell": 10}, "mean_difference": -5.0, "mean_absolute_difference_as_percent_of_the_mean_size": null, "mean_absolute_difference_in_changes_between_members_as_percent_of_their_mean_size": null}}}]}